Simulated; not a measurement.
{"material": "Pnma BaSi₂O₅(100) on Pnnm InS(010)", "family": "junctions of semiconductors and insulators", "design": {"substrate": "InS", "film": "BaSi2O5", "fit": 1}, "method": "One abrupt interface between two stoichiometric slabs in vacuum, at 0 K, with the film strained to the substrate. Indices are on the axes of each space group's standard setting. Each crystal was relaxed beforehand in r²SCAN+rVV10 in VASP. The learned potential PET-MAD ranked its faces and endings, and with D3 chose the arrangement, and but for magnetic metals and some other magnets set the film's thinning and inner displacements and each slab's far face, which DFT holds as they are. r²SCAN+rVV10 in our DFT code (PAW, 480 eV, dipole correction) relaxed up to 6 Å on each side of the interface, and the same atoms of each slab alone, for up to three pairs of endings. The values are those of the pair with the highest work of separation less the cost of its two cuts, which is the potential's less what the bare slabs gain in DFT. Band edges are those of the unstrained bulk crystals in HSE06, plus any spin–orbit shift from r²SCAN in VASP, lined up by the atoms' potentials in each slab's middle, and followed to the interface along any field there.", "check_against_measurements": {"summary": "The valence offsets were compared with published measurements on 103 pairs, whatever face was measured, and the conduction offsets on 40, many of them derived from measured gaps. They were 0.91 and 0.93 eV off (root mean square). Half of the valence offsets were within 0.38 eV, but 19 missed by over 1 eV, and the worst by 3.9 eV. Sorted afterwards, those with a face that is said to be made neutral by a partly filled plane, or with a warning of a field, did no better than predicting no change, and those with a gap of over 6 eV were about 1.2 eV off. The work and the dipole are unchecked. About a fifth of the library was added after this comparison: most of its magnets, ordered alloys and semimetals, every crystal of over 24 atoms, and those with Pr, Nd or a noble gas.", "properties": {"valence offset": {"bar": "missed, with a mean error in a change of 0.92 eV, against a bar of 0.35 and 1.76 for predicting no change", "least_change_taken_as_resolved": "0.95 eV"}, "conduction offset": {"bar": "missed, with a mean error in a change of 0.70 eV, against a bar of 0.35 and 1.42 for predicting no change", "least_change_taken_as_resolved": "0.95 eV"}}}, "warnings": ["Only those faces of BaSi₂O₅ that have small cells were tried, so it may have one of lower energy.", "Nothing tests how far the two crystals would react in time, or whether this interface could be grown. Other faces, endings or oxygen contents can give very different values."], "substrate": {"formula": "InS", "space_group": "Pnnm", "lattice_lengths_A": [4.488, 10.7, 3.954], "face": "(010)", "cells_in_the_ending": 1, "outer_planes_before_relaxing": "S, In at 0.4 Å, In at 2.9 Å", "on_the_relaxed_bare_face": "each element's outermost atom lies at a depth of 0.0 Å for S and 1.0 Å for In", "hse06_gap_eV": 1.89, "r2scan_rvv10_gap_without_spin_orbit_coupling_eV": 1.48, "spin_orbit_coupling_included": true, "bare_ionisation_energy_eV": 6.9, "bare_electron_affinity_eV": 5.02}, "film": {"formula": "BaSi2O5", "space_group": "Pnma", "lattice_lengths_A": [13.518, 7.658, 4.581], "face": "(100)", "cells_in_the_ending": 1, "outer_planes_before_relaxing": "Ba, O₂ at 0.6 Å, Si₂O at 1.8 Å, O₂ at 2.4 Å", "on_the_relaxed_bare_face": "each element's outermost atom lies at a depth of 0.0 Å for Ba, 0.3 Å for O and 1.6 Å for Si", "note": "The lattice lengths are the unstrained crystal's, and the bare levels the strained film's.", "hse06_gap_eV": 6.68, "r2scan_rvv10_gap_without_spin_orbit_coupling_eV": 5.45, "spin_orbit_coupling_included": true, "bare_ionisation_energy_eV": 6.24, "bare_electron_affinity_eV": -0.44}, "fit": "1 cell of BaSi₂O₅(100) on 2 of InS(010), with [001] along [100], in 35.5 Å² and 88 atoms; the film is strained by +3.3% and −2.0% in the plane and −0.1% along its normal", "values": {"valence_offset_eV": 0.26, "conduction_offset_eV": 5.05, "work_of_separation_J_per_m2": 0.24, "shortest_distance_across_A": 3.37, "interface_dipole_eV": -0.41, "alignment": "staggered (type II), with the lower conduction edge in InS and the higher valence edge in BaSi₂O₅"}, "standard_errors": {}, "definitions": {"valence_offset_eV": "The film's valence edge less the substrate's.", "conduction_offset_eV": "The film's conduction edge less the substrate's.", "work_of_separation_J_per_m2": "The energy to part the interface into two relaxed slabs, with the film still strained.", "shortest_distance_across_A": "The shortest distance between an atom of the substrate and one of the film.", "interface_dipole_eV": "How far joining raises the film's levels against the substrate's, from where a common vacuum level puts them."}, "search": ["the learned potential PET-MAD, with D3's dispersion, relaxed 32 placings, and has a work of separation of 0.27 J/m² for this one", "InS ends, before relaxing and in one cell of its face, in S, In at 0.4 Å, In at 2.9 Å", "BaSi₂O₅ ends, before relaxing and in one cell of its face, in Ba, O₂ at 0.6 Å, Si₂O at 1.8 Å, O₂ at 2.4 Å"], "other_endings": [], "bonding": "shortest distance across 3.37 Å (Ba–S, the film's atom first); contacts within 1.17 times their covalent radii and 0.7 Å of both atoms' shortest: Ba–S 2.8 per nm² at 3.37 Å", "structure": {"cell_A": [[0.0, 4.488, 0.0], [-7.909, 0.0, 0.0], [0.0, 0.0, 60.48]], "symbols": "S In In S S In In S S In In S S In In S S In In S S In In S S In In S S In In S S In In S S In In S Ba O O O Si Si O O O O Si Si O O O Ba Ba O O O Si Si O O O O Si Si O O O Ba Ba O O O Si Si O O O O Si Si O O O Ba", "substrate_atoms": 40, "positions_from_the_learned_potential_A": [[-1.99, 1.84, 6.72], [-3.97, 0.79, 7.7], [-3.95, 3.92, 10.13], [-1.98, 2.33, 10.46], [-3.95, 0.08, 12.56], [-1.98, 1.68, 12.92], [-1.98, 2.8, 15.47], [-3.95, 4.4, 15.83], [-1.98, 2.16, 17.91], [-3.95, 0.56, 18.27], [-3.95, 3.93, 20.82], [-1.98, 2.33, 21.18], [-3.95, 0.08, 23.26], [-1.98, 1.68, 23.62], [-1.98, 2.8, 26.17], [-3.95, 4.4, 26.53], [-1.98, 2.15, 28.68], [-3.97, 0.57, 28.95], [-4.08, 3.74, 31.4], [-2.01, 3.22, 32.58], [-5.95, 1.84, 6.72], [-0.02, 0.79, 7.7], [-7.91, 3.92, 10.13], [-5.93, 2.33, 10.46], [0.0, 0.08, 12.56], [-5.93, 1.68, 12.92], [-5.93, 2.8, 15.47], [0.0, 4.4, 15.83], [-5.93, 2.16, 17.91], [0.0, 0.56, 18.27], [0.0, 3.93, 20.82], [-5.93, 2.33, 21.18], [0.0, 0.08, 23.26], [-5.93, 1.68, 23.62], [-5.93, 2.8, 26.17], [0.0, 4.4, 26.53], [-5.93, 2.17, 28.62], [-7.89, 0.57, 28.95], [-7.85, 3.74, 31.39], [-5.96, 2.5, 32.33], [-5.97, 3.31, 53.76], [-4.37, 1.27, 53.45], [-7.56, 1.27, 53.45], [-2.01, 0.32, 52.46], [-0.46, 0.73, 52.2], [-3.57, 0.74, 52.2], [-4.39, 3.89, 51.69], [-7.55, 3.88, 51.69], [-3.54, 1.65, 50.83], [-0.49, 1.63, 50.82], [-7.55, 2.94, 50.34], [-4.39, 2.95, 50.35], [-5.97, 2.53, 50.11], [-3.75, 3.54, 49.03], [-0.27, 3.52, 49.01], [-2.02, 1.08, 48.48], [-5.98, 3.63, 47.28], [-4.25, 1.18, 46.72], [-7.73, 1.19, 46.74], [-2.03, 2.21, 45.68], [-0.46, 1.76, 45.41], [-3.59, 1.76, 45.41], [-4.45, 3.07, 44.93], [-7.51, 3.07, 44.93], [-3.56, 0.83, 44.06], [-0.5, 0.82, 44.07], [-7.55, 4.01, 43.59], [-4.42, 4.01, 43.59], [-5.98, 4.45, 43.33], [-3.78, 3.44, 42.26], [-0.29, 3.42, 42.28], [-2.03, 1.39, 41.72], [-5.98, 3.33, 40.52], [-4.24, 1.27, 40.02], [-7.71, 1.27, 40.03], [-2.02, 0.28, 38.97], [-0.44, 0.7, 38.7], [-3.6, 0.7, 38.69], [-4.44, 3.87, 38.22], [-7.51, 3.87, 38.22], [-3.58, 1.63, 37.36], [-0.46, 1.63, 37.36], [-7.53, 2.96, 36.84], [-4.42, 2.96, 36.84], [-5.97, 2.52, 36.62], [-3.65, 3.51, 35.58], [-0.39, 3.51, 35.59], [-2.02, 1.04, 35.23]], "relaxed_positions_A": [[-1.99, 1.84, 6.72], [-3.97, 0.79, 7.7], [-3.95, 3.92, 10.13], [-1.98, 2.33, 10.46], [-3.95, 0.08, 12.56], [-1.98, 1.68, 12.92], [-1.98, 2.8, 15.47], [-3.95, 4.4, 15.83], [-1.98, 2.16, 17.91], [-3.95, 0.56, 18.27], [-3.95, 3.93, 20.82], [-1.98, 2.33, 21.18], [-3.95, 0.08, 23.26], [-1.98, 1.68, 23.62], [-1.98, 2.8, 26.17], [-3.95, 4.4, 26.53], [-1.98, 2.16, 28.63], [-3.96, 0.56, 28.97], [-4.05, 3.7, 31.39], [-1.99, 2.94, 32.47], [-5.95, 1.84, 6.72], [-0.02, 0.79, 7.7], [-7.91, 3.92, 10.13], [-5.93, 2.33, 10.46], [0.0, 0.08, 12.56], [-5.93, 1.68, 12.92], [-5.93, 2.8, 15.47], [0.0, 4.4, 15.83], [-5.93, 2.16, 17.91], [0.0, 0.56, 18.27], [0.0, 3.93, 20.82], [-5.93, 2.33, 21.18], [0.0, 0.08, 23.26], [-5.93, 1.68, 23.62], [-5.93, 2.8, 26.17], [0.0, 4.4, 26.53], [-5.93, 2.16, 28.61], [-7.9, 0.56, 28.97], [-7.85, 3.7, 31.39], [-5.94, 2.6, 32.43], [-5.96, 3.3, 53.73], [-4.36, 1.27, 53.42], [-7.56, 1.26, 53.41], [-2.01, 0.31, 52.42], [-0.45, 0.72, 52.16], [-3.56, 0.73, 52.17], [-4.39, 3.88, 51.65], [-7.54, 3.87, 51.65], [-3.53, 1.64, 50.8], [-0.48, 1.63, 50.79], [-7.54, 2.94, 50.31], [-4.38, 2.95, 50.31], [-5.96, 2.53, 50.07], [-3.74, 3.53, 48.99], [-0.26, 3.52, 48.98], [-2.02, 1.08, 48.44], [-5.97, 3.63, 47.24], [-4.24, 1.17, 46.69], [-7.73, 1.19, 46.7], [-2.02, 2.2, 45.64], [-0.45, 1.76, 45.38], [-3.59, 1.76, 45.37], [-4.44, 3.06, 44.89], [-7.5, 3.07, 44.9], [-3.55, 0.82, 44.03], [-0.49, 0.82, 44.04], [-7.54, 4.0, 43.56], [-4.41, 4.0, 43.55], [-5.98, 4.45, 43.29], [-3.77, 3.43, 42.22], [-0.28, 3.42, 42.24], [-2.02, 1.39, 41.69], [-5.97, 3.32, 40.49], [-4.23, 1.27, 39.95], [-7.71, 1.26, 39.95], [-2.02, 0.24, 38.86], [-0.44, 0.68, 38.63], [-3.59, 0.68, 38.63], [-4.45, 3.87, 38.13], [-7.49, 3.87, 38.14], [-3.57, 1.63, 37.29], [-0.46, 1.63, 37.29], [-7.52, 2.94, 36.78], [-4.42, 2.95, 36.77], [-5.97, 2.49, 36.54], [-3.66, 3.49, 35.5], [-0.38, 3.49, 35.51], [-2.01, 1.0, 35.22]], "largest_force_eV_per_A": 0.049}, "run_times": ["structure search with the learned potential PET-MAD and D3 (88 atoms): 266 s on 16 vCPUs (AMD EPYC).", "r²SCAN+rVV10 potentials and edges of a bulk crystal in our DFT code, 2 runs (8 to 32 atoms): 9 to 10 s each on 16 vCPUs (AMD EPYC, Intel Xeon).", "HSE06 band edges of a bulk crystal in our DFT code (8 atoms): 8 s on 16 vCPUs (AMD EPYC).", "HSE06 band edges of a bulk crystal in our DFT code (32 atoms): 20 s on 60 vCPUs (Intel Xeon).", "r²SCAN+rVV10 relaxation of a slab in our DFT code, 3 runs (40 to 88 atoms): 43 to 225 s each on 16 vCPUs (AMD EPYC).", "r²SCAN+rVV10 single point of a slab in our DFT code, 3 runs (40 to 88 atoms): 27 to 136 s each on 16 vCPUs (AMD EPYC)."]}